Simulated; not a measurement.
{"what": "One Ar atom of 35 eV hits a free monolayer of h-BN, along the normal, as an ion from a plasma would", "aimed_at": "a point 0.1 Å from the highest B atom", "series": "Other records change one of the energy, the projectile, the angle, the aim and the surface.", "method": "Born–Oppenheimer dynamics on r²SCAN forces from plane-wave PAW DFT in VASP, at a cutoff of 400 eV, with the PAW files B_GW, N_GW_new and Ar_GW, the Γ point, Gaussian smearing of 0.08 eV and no dipole correction. Our script moved the atoms by velocity Verlet, with a varying time step. The slab was relaxed in r²SCAN, to forces of 0.01 eV/Å, and starts at rest, with no thermal or zero-point motion. The Ar arrives as a neutral atom with 35 eV far from the surface, and stands for an ion that has been neutralised on its way in. Atoms over 8.1 Å to the side of the first contact have a weak friction, which takes up what would have spread sideways, unless the projectile has touched them or they're off their sites. Spin-polarised states are tried as atoms come loose. They're also tried every 70 steps while a bond is broken. If a trial's state is lower, and the atom or group that gains the moment is loose, that gets the difference back as motion, having been pulled back by too high a state. Otherwise the difference is lost. Whatever comes clear of the slab is taken out of the cell, and its energy is corrected for the rest of its way by calculating it and the slab apart. The run ends 60 fs after the last atom had 1 eV or was on its way out, or at a limit of time or steps. It goes on for up to 510 fs after the hardest collision while a halogen, or a projectile heavier than He, is driven in and most of the energy is potential, since it may then rebound. If a bond has changed, or the slab has gained or lost an atom, it's then relaxed with its back held, which is a sudden quench.", "surface": "The sheet has the bulk crystal's lattice, and hangs free. The cell is B₇₅N₇₅, over 406 Å², and 0.0 Å thick.", "known_errors": "This is one trajectory, and no yield or mean. The first collision changes smoothly with the aim and the energy, but what leaves and what damage stays can change wholly with a shift of a few tenths of an Å, as a real surface's vibrations would bring. The surface is undamaged, where one under a plasma is soon disordered. The electrons stay in their ground state, so an ion's neutralisation energy and any heating of the electrons are left out. Along the part of its path that lies no more than 1 Å outside the slab, Lindhard and Scharff's formula puts the projectile's loss to them at 0.2 eV (under 1% of its energy), which is only a rough guide for so slow an atom, and ignores the slab's gap, which should lessen it. The usual cells' sizes and frictions were tested with the learned potential NEP89 and a ZBL repulsion, on 780 impacts of Ar at 25 to 75 eV on 13 surfaces, against cells of about 800 to 1,500 atoms, which for the amorphous ones were wider but no deeper. The projectile's fate was the same in 97%, and the energy that it kept differed by a mean 0.4% of the impact's. Where either cell lost an atom off its top, both lost as many in about 70%. The counts of broken bonds differed by 28% of their mean. The sheet has no substrate, which would stiffen it, and could catch or send back what passes through. This sort of impact hasn't been checked against measurements.", "depths": "Depths count down from the host's top, which is the highest atom of its own elements in the slab at rest, outside any loose molecule, and are negative above that. Bonds are judged by distance.", "first_atoms_near_the_line_of_flight_in_r²SCAN": [{"atom": "B", "depth_Å": 0.0, "off_the_line_by_Å": 0.1, "bonded_to": "3 N", "its_shortest_bond_Å": 1.44, "Bader_charge_e": 2.22}, {"atom": "N", "depth_Å": 0.0, "off_the_line_by_Å": 1.38, "bonded_to": "3 B", "its_shortest_bond_Å": 1.44, "Bader_charge_e": -2.21}, {"atom": "N", "depth_Å": 0.0, "off_the_line_by_Å": 1.41, "bonded_to": "3 B", "its_shortest_bond_Å": 1.44, "Bader_charge_e": -2.22}, {"atom": "N", "depth_Å": 0.0, "off_the_line_by_Å": 1.54, "bonded_to": "3 B", "its_shortest_bond_Å": 1.44, "Bader_charge_e": -2.22}], "outcome_in_r²SCAN": "The Ar is reflected, and keeps 1.10 eV (3.1% of its energy). Nothing else leaves within 275 fs. No bond is left broken or new.", "the_trajectory_in_r²SCAN": {"fs": 275, "steps": 142, "the_projectile's_greatest_depth_Å": -0.6, "its_closest_approaches_Å": {"B": 1.31, "N": 1.89}, "what_came_clear": [{"what": "Ar", "through": "the top", "clear_after_fs": 143, "kinetic_energy_far_away_eV": 1.1, "degrees_from_the_normal": 2, "turned_by_degrees": 178, "cost_of_the_rest_of_its_way_when_taken_out_eV": 0.04}], "greatest_kinetic_energy_of_one_of_the_slab's_atoms_eV": {"B": {"in_the_trajectory": 9.66, "from_a_head-on_collision_of_two_free_atoms": 23.47}, "N": {"in_the_trajectory": 4.54, "from_a_head-on_collision_of_two_free_atoms": 26.91}}, "where_the_energy_is_at_the_end_eV": {"the_motion_of_all_that_left": 1.1, "the_motion_of_all_that_stayed": 15.54, "potential_energy": 10.91, "taken_up_by_friction": 7.46, "lost_by_the_total's_error": -0.01}, "some_steps": {"columns": ["fs", "the projectile's depth, Å", "its kinetic energy, eV", "its nearest atom, Å", "the slab's kinetic energy, eV", "the potential energy, eV"], "rows": [[1.0, -3.47, 35.03, "B 3.47", 0.0, -0.03], [6.0, -2.82, 34.89, "B 2.82", 0.0, 0.11], [11.0, -2.17, 33.53, "B 2.18", 0.01, 1.44], [16.3, -1.53, 26.8, "B 1.57", 0.46, 7.7], [21.1, -1.06, 10.71, "B 1.31", 6.99, 17.39], [24.5, -0.88, 3.6, "B 1.52", 15.47, 15.91], [65.9, -0.68, 0.1, "B 2.74", 14.99, 19.88], [107.3, -1.22, 0.89, "B 2.61", 17.48, 16.32], [134.6, -1.84, 1.13, "B 3.38", 18.06, 15.28], [175.6, null, null, null, 15.46, 17.09], [255.8, null, null, null, 14.82, 12.84]]}}, "the_hardest_collision": {"about": "The step with the greatest force on the projectile, before anything had left. Its potential energy counts from the slab at rest and the projectile far away, and is a single point in each method on r²SCAN's structures.", "fs": 21.1, "depth_Å": -1.06, "nearest_atom": "B", "distance_Å": 1.31, "r²SCAN_force_eV_per_Å": 47.1, "the_projectile's_kinetic_energy_eV": 10.71, "potential_energy_eV": {"r²SCAN": 17.39, "r²SCAN+rVV10": 17.24, "PBEsol": 16.34, "RPBE": 17.73, "HSE06": 17.25}, "the_methods'_spread": "1.39 eV, which is 4% of the impact's energy"}, "starting_structure": {"about": "36 atoms at and beneath the first contact, relaxed in r²SCAN. All places are in Cartesian Å, with x and y from the aim, and z from the host's top. The line of flight crosses x = y = 0 at z = 0.00.", "cell": [[18.754, -10.828, 0.0], [0.0, 21.655, 0.0], [0.0, 0.0, 14.0]], "r²SCAN_gap_on_these_k-points_eV": 5.44, "atoms": ["B -0.09 -0.03 0.00", "N 1.16 -0.76 0.00", "N -0.09 1.41 0.00", "N -1.34 -0.76 0.00", "B 2.41 -0.03 0.00", "B 1.16 2.13 0.00", "B 1.16 -2.20 0.00", "B -1.34 2.13 0.00", "B -1.34 -2.20 0.00", "B -2.59 -0.03 0.00", "N 2.41 1.41 0.00", "N -0.09 -2.92 0.00", "N -2.59 1.41 0.00", "N 3.66 -0.76 0.00", "N 1.16 3.58 0.00", "N 2.41 -2.92 0.00", "N -1.34 3.58 0.00", "N -2.59 -2.92 0.00", "N -3.84 -0.76 0.00", "B 3.66 2.13 0.00", "B 3.66 -2.20 0.00", "B -0.09 4.30 0.00", "B -0.09 -4.36 0.00", "B -3.84 2.13 0.00", "B -3.84 -2.20 0.00", "B 4.91 -0.03 0.00", "B 2.41 4.30 0.00", "B 2.41 -4.36 0.00", "B -2.59 4.30 0.00", "B -2.59 -4.36 0.00", "B -5.10 -0.03 0.00", "N 4.91 1.41 0.00", "N 3.66 3.58 0.00", "N 1.16 -5.09 0.00", "N -3.84 3.58 0.00", "N -1.34 -5.09 0.00"]}, "run_times": ["r²SCAN relaxation in VASP (150 atoms): 1,069 s on 32 vCPUs (AMD EPYC).", "single points of a free atom or molecule in VASP, in several spin states (r²SCAN) (1 atoms): 32 s on 16 vCPUs (AMD EPYC).", "a leg of a r²SCAN trajectory in VASP, 2 runs (151 atoms): 7,068 to 7,259 s each on 32 vCPUs (AMD EPYC, Intel Xeon).", "single points in VASP (r²SCAN, r²SCAN+rVV10, PBEsol, RPBE), 2 runs (150 to 151 atoms): 355 to 364 s each on 32 vCPUs (AMD EPYC, Intel Xeon).", "single points of a free atom or molecule in VASP, in several spin states (r²SCAN, r²SCAN+rVV10, PBEsol, RPBE) (1 atoms): 54 s on 16 vCPUs (AMD EPYC).", "r²SCAN single point in VASP, with Bader's charges by critic2 (150 atoms): 297 s on 32 vCPUs (Intel Xeon).", "single points in VASP (r²SCAN, HSE06), 2 runs (150 to 151 atoms): 1,018 to 1,042 s each on 32 vCPUs (AMD EPYC).", "single points of a free atom or molecule in VASP, in several spin states (r²SCAN, HSE06) (1 atoms): 52 s on 16 vCPUs (AMD EPYC)."]}